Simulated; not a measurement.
{"capacitor": "A film of wurtzite Al₀.₆₇Sc₀.₃₃N (0001), 8 cation planes thick, at the polar bulk's lattice, between W(110) electrodes, polarised upwards, with one N moved from the film's outermost layer into the electrode at the bottom face", "model": "It's a periodic stack at 0 K, which starts as one domain with abrupt, coherent interfaces, though the search may move their outermost anions. One slab of the electrode joins the film's top to the next image's bottom, which shorts the capacitor. The cell's area is 82.9 Å², each plane has 9 of the film's cations, and the electrodes are strained onto it. The alloy is one ordered arrangement, with the same composition in every layer, and its rarer cations in zigzag chains of neighbours across the film, so its gap can differ from a random alloy's. Unless a change is named, the film starts stoichiometric, in whole bilayers. Polarisation is counted from the flat, layered form's, so it points to the metal-polar face.", "method": "Plane-wave PAW DFT in VASP 6.6.1 at 520 eV, with 3 irreducible k-points, Gaussian smearing of 0.15 eV and no spin. For each face the learned potential PET-MAD proposed structures, from a basin-hopping search of the registry and the outermost atoms' places, at one orientation of the electrode. Where it found several low ones, they were ranked by three DFT steps each, in a film of 6 cation planes whose middle was held as in the bulk. The whole stack's atoms and its third cell vector were then relaxed in r²SCAN+rVV10, with PET-MAD proposing the steps. Every other method is a single point on that structure. In that relaxed stack PET-MAD tried 9 anions to take and 24 places for the atom. After three DFT steps its best starts had 0.08 eV and 0.00 eV over the one that was relaxed in r²SCAN+rVV10, as a neutral cell. The defect repeats every 83 Å² (1.2×10¹⁴ cm⁻²), with its nearest image 5.6 Å away. A defect can trade electrons with the electrodes, and a charged one is then a sheet of charge, which can cost more than a dilute one would. No atom enters or leaves the cell. Where atoms took each other's sites, the defect is given where it ended. The emptied site is carried with the cation planes beside it. The bands' shifts are those of the electrostatic potential at the cations. A barrier is the distance from the Fermi level to the film's band edge, extrapolated to its outermost cations along the straight line of the electrostatic potential at its middle's atoms, whose slope is the field. In a polar (001) fluorite that line is fitted with a tail from each face, which falls to 31% a plane, so its field is the one that the middle would have without the faces' distortions. r²SCAN+rVV10's edges are those of a crystal that repeats the film's middle, on a Γ-centred mesh and without spin–orbit coupling. A layer's offset is null where it lacks a fifth or more of the bulk's anions.", "known_errors": "These energies have no measured values to be checked against. Faces of nearly the same energy can have very different barriers, and the search can miss a lower one. Between HfO₂, Hf₀.₅Zr₀.₅O₂ and ZrO₂ on one electrode, beyond the usual shift between those films, 30% of the barriers differed by over 0.25 eV (14% of their mean), and the worst by 2.5 eV, which can reverse the change on switching. So such a difference may come from the face that was found, and not from the film or electrode.", "numerical_checks": "The relaxation took 18 DFT points, and left a largest force of 0.022 eV/Å. A single point with spin ended with no moment over 0.05 µB.", "the_film's_bulk": {"lattice": "stress-free", "atoms_in_its_cell": 12, "that_cell's_r²SCAN+rVV10_edges_A": [5.636, 5.657, 4.96], "angles_deg": [90.0, 90.0, 119.9], "gaps_eV": {"r²SCAN+rVV10": 3.28, "PBEsol": 2.8, "LDA": 2.75, "RPBE": 2.94, "TASK": 3.93, "HSE06": 4.2}, "the_polar_phase's_r²SCAN+rVV10_polarisation_across_the_film_uC_per_cm2": 106.3, "its_PBEsol_optical_permittivity": 5.7}, "the_electrodes": {"crystal": "bcc W", "face": "W(110)", "r²SCAN+rVV10_bulk_a_b_c_A": [3.153, 3.153, 3.153], "principal_strains_to_fit_the_film_percent": [3.2, -4.7], "atomic_planes": 5, "atoms_in_its_first_plane": {"W": 12}}, "energy_to_make_it_eV": {"r²SCAN+rVV10": 2.08, "PBEsol": 1.69, "LDA": 1.6, "RPBE": 2.18, "the_methods_agree_in_sign": "yes", "PBEsol_on_a_finer_k-mesh": 1.67}, "without_the_defect": {"outcome": "It stays polar, with 103% of the bulk's polarisation across its middle.", "r²SCAN+rVV10_barriers_at_the_bottom_and_top_eV": {"for_electrons": [0.98, 1.5], "for_holes": [2.36, 1.85]}, "r²SCAN+rVV10_upward_field_MV_per_cm": 2.9}, "r²SCAN+rVV10_surroundings": {"the_emptied_site": {"height_above_the_bottom_cation_plane_A": -0.41, "its_nearest_atoms_before_A": "Al 1.84; Al 1.89; Sc 2.06; W 2.09; N 2.93; N 2.93; Al 2.94", "and_after_A": "Al 1.78; Sc 1.79; W 2.27; Al 2.28; N 2.71; N 2.74; W 2.81; Al 2.92"}, "the_moved_or_added_atom": {"height_above_the_bottom_cation_plane_A": -3.53, "its_nearest_atoms_A": "W 2.00; W 2.08; W 2.12; W 2.14; W 2.14; W 2.17", "Bader_charge_e": -1.46, "depth_past_the_electrode's_first_plane_of_metal_A": 1.01}, "electrons_that_the_electrode's_own_atoms_gain_at_the_bottom_and_top_by_Bader": [-0.07, -0.04], "cation_planes_from_the_bottom": {"height_A": [0.0, 2.47, 4.95, 7.44, 9.93, 12.42, 14.9, 17.42], "cations'_offset_above_their_layer's_anions_A": [0.48, 0.51, 0.51, 0.52, 0.52, 0.52, 0.51, 0.55], "that_offset_in_the_bulk_A": [0.5, 0.5, 0.5, 0.5, 0.5, 0.5, 0.5, 0.5], "states_at_the_Fermi_level_per_eV_and_cation": [0.046, 0.0052, 0.00049, 7.9e-05, 0.00022, 0.0012, 0.0091, 0.044], "cations'_mean_Bader_charge_e": [2.11, 2.23, 2.23, 2.22, 2.22, 2.22, 2.22, 2.08], "that_offset_without_the_defect_A": [0.55, 0.52, 0.52, 0.52, 0.52, 0.52, 0.52, 0.55], "the_defect's_shift_of_the_bands_against_the_Fermi_level_eV": [-0.12, 0.0, 0.09, 0.07, 0.04, 0.03, 0.02, 0.01]}}, "r²SCAN+rVV10_structure": {"formula": "Sc24N72Al48W60", "cell_A": [[5.636, 0.0, 0.0], [-2.818, 14.715, 0.0], [-2.101, -2.829, 31.526]], "only_these_atoms_are_printed": "those within 4.5 Å of the defect", "the_emptied_site_x_y_z_A": [-1.15, 8.04, -0.41], "atoms_x_y_z_A": "W 3.49 2.85 -7.08; W 2.56 0.37 -7.06; W 5.39 0.38 -7.05; W 4.49 1.67 -4.97; W 2.55 4.05 -4.84; W -0.28 4.06 -4.82; W -2.20 13.83 -4.79; W -0.22 11.39 -4.77; W 0.59 13.88 -4.76; W 1.59 1.62 -4.75; W -1.16 8.95 -4.74; N 3.19 0.94 -3.53; W 5.13 0.51 -2.74; W 1.56 5.31 -2.68; W -1.14 12.47 -2.61; W 0.56 2.86 -2.56; W 2.72 7.65 -2.56; W 4.39 5.14 -2.53; W 3.56 10.09 -2.51; W 0.87 10.11 -2.51; W 3.16 2.78 -2.44; W 1.52 12.69 -2.43; W -0.19 7.68 -2.43; W 1.99 0.12 -2.15; N 1.48 6.72 -0.98; N 4.52 1.85 -0.85; N 1.71 3.13 -0.66; N -1.41 11.48 -0.62; N 1.57 12.91 -0.41; Al 2.25 8.33 -0.13; N 4.64 4.85 -0.11; N 1.91 0.04 -0.10; Al -0.25 6.53 -0.10; Sc 2.59 4.98 -0.09; N 1.39 9.97 -0.05; Sc 2.55 14.67 -0.04; Al 2.73 1.73 0.08; Sc -0.57 9.67 0.08; Al 2.50 11.45 0.12; N 2.72 8.02 1.68; N -0.09 6.80 1.76; N 2.47 4.95 2.10; N -0.46 9.80 2.26; Sc 4.61 4.90 2.28; Sc 1.65 9.81 2.35; Al 1.66 6.63 2.45; Al -1.22 8.10 2.52"}, "notes_on_the_results": {"doubts": ["At one face or both, the electrode's atoms moved by a median of up to 0.4 Å against the film, so the energy includes its sliding or rearranging."]}, "run_times": ["r²SCAN+rVV10 relaxation of the film's bulk crystal in VASP (12 atoms): 1,844 s on 32 vCPUs (AMD EPYC).", "r²SCAN+rVV10, PBEsol, LDA, RPBE, TASK band edges of the film's bulk crystal in VASP (12 atoms): 82 s on 32 vCPUs (Intel Xeon).", "HSE06 band edges of the film's bulk crystal in VASP (12 atoms): 927 s on 32 vCPUs (AMD EPYC).", "r²SCAN+rVV10 Berry phases and PBEsol optical permittivity of the film's bulk crystal in VASP (12 atoms): 672 s on 32 vCPUs (AMD EPYC).", "r²SCAN+rVV10 relaxation of an electrode's bulk crystal in VASP (2 atoms): 181 s on 16 vCPUs (AMD EPYC).", "search for an interface's structure with the learned potential PET-MAD, 2 runs (132 atoms): 449 to 758 s each on 32 vCPUs (AMD EPYC, Intel Xeon).", "first relaxation of a capacitor with the learned potential PET-MAD, 8 runs (168 to 204 atoms): 21 to 51 s each on 8 vCPUs (AMD EPYC).", "r²SCAN+rVV10 relaxation of a capacitor in VASP, with steps from PET-MAD, 13 runs (168 to 204 atoms): 2,080 to 7,984 s each on 32 vCPUs (AMD EPYC, Intel Xeon).", "search for a defect's site with the learned potential PET-MAD (204 atoms): 277 s on 32 vCPUs (AMD EPYC).", "r²SCAN+rVV10 single point of a capacitor in VASP, with Bader charges by critic2, 2 runs (204 atoms): 1,304 to 2,573 s each on 32 vCPUs (AMD EPYC, Intel Xeon).", "PBEsol, LDA, RPBE single points of a capacitor in VASP, 2 runs (204 atoms): 1,664 to 1,880 s each on 32 vCPUs (AMD EPYC).", "PBEsol single point of a capacitor in VASP, 2 runs (204 atoms): 959 to 1,081 s each on 32 vCPUs (AMD EPYC, Intel Xeon).", "r²SCAN+rVV10 single point of a capacitor with spin in VASP, 2 runs (204 atoms): 2,563 to 3,350 s each on 32 vCPUs (AMD EPYC, Intel Xeon).", "TASK single point of a capacitor in VASP (204 atoms): 2,577 s on 32 vCPUs (AMD EPYC).", "r²SCAN+rVV10 band edges and Berry phase of a crystal that repeats the film's middle in VASP (12 atoms): 82 s on 32 vCPUs (Intel Xeon)."]}